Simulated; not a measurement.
{"film": "amorphous In–Nb oxide (In:Nb = 5:1)", "defect": "an oxygen vacancy", "series": "Oxygen vacancies in amorphous In–Nb oxide (In:Nb = 5:1), from site to site", "method": "Plane-wave PAW DFT in our DFT code, at the one k-point (¼, ¼, ¼) and at the film's own fixed lattice. r²SCAN found the structures, with the middle of a smooth cutoff at 330 eV in the searches and then at 540 eV. HSE06, DD-PBE0 and HISS are single points at those structures, at 510 eV. DD-PBE0 has 1/ε∞ = 0.242 of exact exchange, by the film's calculated ε∞, and HISS is a double range-separated hybrid. An even number of electrons was relaxed without spin, and then tested for a lower magnetic state in r²SCAN, but in the hybrids' single points only at saddles with a narrow gap, and where Nb has about a fifth or more of r²SCAN's highest filled level. \"HSE06, relaxed\" is no single point, but has each structure converged again in HSE06. At each charge DFT relaxed starting structures about the site, and for a full shell that stayed there a learned potential proposed more. The lowest form at the site was taken, which needn't be the lowest in the cell. Where hops were searched, it then settled, step by step, into any lower minimum that it reaches with its electrons kept, either over less than 0.2 eV or, if that minimum is no hop away, by a way no higher than its lowest hop. Values are for the settled form unless they say otherwise. No search was made for single electrons on one or two Nb ions, which r²SCAN may not hold. A vacancy lies at that O site of the perfect film which is left over when all O are matched to those by the least movement, so it can move while trapped electrons stay on some of the same metals. An ionised one often settles at another site, and its main level then includes that move. Annealing, which wasn't done, would let an ionised one find lower sites and the glass close up further about it, and so raise its levels. Where no other start held two electrons, some moved metals or an O by 1 to 3 Å to make room for them, and how fast such a form arises is unknown. A hop moves an O or H by over 1.5 Å to another site, or changes what an H is bonded to. It keeps any trapped electrons at every minimum and saddle on its way, and in r²SCAN has a barrier back of at least 0.15 eV. Its barrier is r²SCAN's highest saddle over the start, with no zero-point energy or correction for images. Where it has several, those within 0.1 eV of that one were tested too, and some lower ones, as where its prefactor is large. Its rate adds the waiting time over any of them that lengthens the wait by a quarter or more in some method. An untested one may still be the slowest. A rate is along that one way, and counts no time in any minimum but the start. A hop's end may fall further. A single hop may be undone, so these aren't the activation energies of diffusion. Climbing-image nudged elastic bands (NEBs) ran towards the likeliest neighbouring minima. A saddle was sought at each hump, and any that converged was relaxed down both sides, until saddles, or NEBs with no hump, joined the two ends, or a few rounds had run. The lowest hops found are given, with each sort of end in turn. Rates are from harmonic transition-state theory with quantum modes and no thermal expansion, times Skodje and Truhlar's tunnelling factor for a parabolic barrier. A prefactor is one saddle's rate divided by exp(−barrier/kT), so it includes the zero-point energy, which the barrier leaves out. Every method's rate has r²SCAN's prefactor, in which any other mode within 15 cm⁻¹ of zero counts as 15. The modes are the whole cell's, at the lower cutoff. Structures and charges are r²SCAN's. A metal counts as bonded to O and to H within 2.65 and 2.45 Å for In and 2.65 and 2.35 Å for Nb. A bond to O is broken or made if it passes that by 0.15 Å on both sides. Coordinates are in Å from the O, the vacant site, the H or the middle of two H.", "film's_making": "The film is modelled by 6 cubic and periodic cells of 160 atoms, with no surface and no hydrogen of their own. They're fully oxidised (In at +3, Nb at +5), so no cation dopes them, and they have no carriers. A learned potential cooled each from a melt, at 30 K/ps from 1,900 to 700 K, at no pressure. Its cations began mixed at random, and cells so small can't show whether they would separate. r²SCAN relaxed the cells to zero pressure, though a cube keeps a shear stress, mostly of 1 to 2 GPa, and aged them: it put a vacancy (neutral, and +2) or a proton at each O, or a hydride beside each metal atom, relaxed, undid that and relaxed again, and kept forms that were over 0.04 eV lower with no O–O or metal–metal bond. A wider search can still find lower ones. A sputtered or ALD film isn't made so, and its structure may differ.", "known_errors": "A random sample of defects was repeated, across some tens of amorphous oxides of In or Sn with various other cations. At the same structures, 55 r²SCAN barriers differed in VASP by 0.04 eV (root mean square; 5% of their mean). Against the RPA at the same structures, 227 barriers differed by 14% of their mean in r²SCAN, 8% in HSE06, 7% in DD-PBE0 and 18% in HISS (root mean squares). On average r²SCAN's were 7% lower, and HISS's 7% higher. The following tests are of the same methods in amorphous In–Ga–Zn oxides, and not in this film. At 34 sites r²SCAN's search was repeated with twice the effort and another seed. Of their 50 lowest barriers, 37 stayed within 0.05 eV. The rest moved by a median of 24%, and three several-fold, mostly as the defect began in another form. At the full cutoff and with opposite finite differences, 12 hops' r²SCAN prefactors moved by 0.08 of a decade (root mean square; 20%), but the harmonic approximation itself wasn't tested. Converged again in cells eight times as large, in r²SCAN at the lower cutoff, 61 barriers moved by 0.10 eV (root mean square; 12% of their mean), and most where the defect rearranges the film widely. Nine more had saddles whose filled level lay over r²SCAN's conduction edge or within 0.3 eV of it, and at least four of those ionised. Even with their electrons kept at the defect, the nine fell by 25% on average (17% in HSE06 at those structures), and two by over 75%. ", "lab_check": "Nothing that this method gives for defects in this film has been checked against measurements. Against six measured amorphous oxides with Sn or Mg, HSE06's gaps were on average 31% too narrow, and HISS's and DD-PBE0's 12 and 15% off (root mean squares). What follows is of the same method in oxides of In, Ga and Zn alone. We found no measured barrier or rate that is known to be this defect's, so these values are unchecked. Models of films' anneals and transistors' drift that were built on like calculations have missed their tests against measurements.", "cell": {"atoms": "In50 Nb10 O100", "side_Å": 13.0, "film's_density_g/cm³": 6.45}, "site": "cell 3, site 90 (In2Nb), an O that was chosen at random, apart from its cell's others", "charges": [{"charge": "+2", "start": {"vacant_O_site_in_the_perfect_film,_which_isn't_the_chosen_one": {"its_metals_(and_how_many_O_each_has)": "In at 2.14 Å (6 O), In at 2.16 Å (6 O), In at 2.24 Å (6 O), Nb at 2.43 Å (6 O)", "Bader_charge_e": -1.29, "electron's_potential_energy_over_the_mean_at_O_eV": 0.14}}, "search": "12 relaxations at neighbouring places, 17 NEBs and 22 saddles", "hops": [{"hop": "the vacancy moves", "saddles_on_the_way": 2, "film's_change": {"furthest_move": "O by 1.96 Å", "move_over_0.5_Å": "4 O and 4 In", "bonds_broken": "6 In–O and 1 Nb–O", "bonds_made": "6 In–O"}, "saddle": {"its_unstable_mode_moves_most": "O", "moving_O's_metals": "Nb at 1.95 Å (5 O), In at 2.30 Å (6 O), Nb at 2.47 Å (7 O), In at 2.54 Å (6 O)", "atoms_within_3.5_Å_of_the_moving_O_xyz": "O 0.00 0.00 0.00; Nb 1.33 -0.97 1.05; In -1.24 1.20 -1.53; Nb -0.95 1.12 1.99; In -1.93 -1.64 -0.20; O 0.40 -0.47 2.55; O -0.14 -2.62 0.53; O -1.83 1.92 0.42; O -2.23 -0.56 1.68; O -0.41 0.02 -2.96; O 2.75 0.12 1.27; O -3.10 0.02 -0.80; In 0.34 -1.82 -2.78; O 0.29 2.42 2.32", "imaginary_wavenumber_cm⁻¹": 40}, "end": {"metals_about_the_emptied_site": "In2Nb2"}, "end_over_the_start_eV": {"r²SCAN": 0.2, "HSE06": 0.15, "DD-PBE0": 0.15, "HISS": 0.1, "HSE06, relaxed": 0.2}, "barrier_eV": {"r²SCAN": 0.63, "HSE06": 0.76, "DD-PBE0": 0.74, "HISS": 0.87, "HSE06, relaxed": 0.8}, "barrier's_range_across_methods": {"eV": 0.24, "percent_of_their_mean": 31}, "zero-point_change_eV": -0.03, "rates": {"100 °C": {"prefactor_THz": 2.4, "log10_of_the_rate_per_second": {"r²SCAN": 3.8, "HSE06": 2.2, "DD-PBE0": 2.3, "HISS": 0.6, "HSE06, relaxed": 1.6}, "range_in_decades": 3.2}, "250 °C": {"prefactor_THz": 2.1, "log10_of_the_rate_per_second": {"r²SCAN": 6.2, "HSE06": 5.0, "DD-PBE0": 5.1, "HISS": 3.9, "HSE06, relaxed": 4.6}, "range_in_decades": 2.3}, "400 °C": {"prefactor_THz": 2.0, "log10_of_the_rate_per_second": {"r²SCAN": 7.5, "HSE06": 6.6, "DD-PBE0": 6.7, "HISS": 5.8, "HSE06, relaxed": 6.3}, "range_in_decades": 1.8}}}, {"hop": "the vacancy moves", "saddles_on_the_way": 2, "film's_change": {"furthest_move": "O by 2.37 Å", "move_over_0.5_Å": "16 O and 8 In", "bonds_broken": "10 In–O and 1 Nb–O", "bonds_made": "9 In–O"}, "saddle": {"its_unstable_mode_moves_most": "O", "moving_O's_metals": "In at 2.07 Å (5 O), In at 2.21 Å (6 O), In at 2.23 Å (6 O)", "atoms_within_3.5_Å_of_the_moving_O_xyz": "O 0.00 0.00 0.00; In -0.64 0.04 1.97; In -0.82 -0.24 -2.04; In 2.13 0.55 -0.40; O 2.29 -1.16 0.75; In -1.08 2.54 -0.20; O 1.30 0.47 -2.40; O -2.29 1.34 1.02; O 1.26 2.53 -0.44; O -1.18 1.88 -2.19; Nb 1.38 -2.84 0.52; O -2.85 -0.66 -1.32; O -2.28 -1.25 2.05; O -0.43 -3.37 0.62", "imaginary_wavenumber_cm⁻¹": 101}, "end": {"metals_about_the_emptied_site": "In3Nb"}, "end_over_the_start_eV": {"r²SCAN": 0.15, "HSE06": 0.07, "DD-PBE0": 0.07, "HISS": -0.02, "HSE06, relaxed": 0.1}, "barrier_eV": {"r²SCAN": 0.82, "HSE06": 0.81, "DD-PBE0": 0.81, "HISS": 0.86, "HSE06, relaxed": 0.85}, "barrier's_range_across_methods": {"eV": 0.05, "percent_of_their_mean": 6}, "zero-point_change_eV": 0.0, "rates": {"100 °C": {"prefactor_THz": 1.0, "log10_of_the_rate_per_second": {"r²SCAN": 1.0, "HSE06": 1.1, "DD-PBE0": 1.1, "HISS": 0.4, "HSE06, relaxed": 0.5}, "range_in_decades": 0.7}, "250 °C": {"prefactor_THz": 1.0, "log10_of_the_rate_per_second": {"r²SCAN": 4.1, "HSE06": 4.2, "DD-PBE0": 4.2, "HISS": 3.7, "HSE06, relaxed": 3.8}, "range_in_decades": 0.5}, "400 °C": {"prefactor_THz": 1.0, "log10_of_the_rate_per_second": {"r²SCAN": 5.9, "HSE06": 5.9, "DD-PBE0": 5.9, "HISS": 5.6, "HSE06, relaxed": 5.6}, "range_in_decades": 0.4}}}, {"hop": "the vacancy moves", "saddles_on_the_way": 2, "film's_change": {"furthest_move": "O by 2.51 Å", "move_over_0.5_Å": "8 O, 2 In and 1 Nb", "bonds_broken": "7 In–O", "bonds_made": "6 In–O"}, "saddle": {"its_unstable_mode_moves_most": "O", "moving_O's_metals": "Nb at 1.86 Å (5 O), In at 2.23 Å (5 O)", "atoms_within_3.5_Å_of_the_moving_O_xyz": "O 0.00 0.00 0.00; Nb 0.11 1.79 -0.47; In 0.30 -0.95 -2.00; O 0.28 1.26 -2.28; O -0.82 2.61 1.04; O 1.75 2.46 0.08; O 1.07 -2.22 1.86; In -2.68 -1.47 0.58; In 2.28 -0.61 2.05; O -1.90 -2.25 -1.26; O 0.74 -2.84 -1.42; O -1.66 -1.80 2.31; O -1.65 2.74 -1.23", "imaginary_wavenumber_cm⁻¹": 62}, "end": {"metals_about_the_emptied_site": "InNb"}, "end_over_the_start_eV": {"r²SCAN": -0.11, "HSE06": -0.17, "DD-PBE0": -0.16, "HISS": -0.35, "HSE06, relaxed": -0.15}, "barrier_eV": {"r²SCAN": 0.82, "HSE06": 0.81, "DD-PBE0": 0.81, "HISS": 0.83, "HSE06, relaxed": 0.84}, "barrier's_range_across_methods": {"eV": 0.03, "percent_of_their_mean": 4}, "zero-point_change_eV": 0.01, "rates": {"100 °C": {"prefactor_THz": 0.37, "log10_of_the_rate_per_second": {"r²SCAN": 0.5, "HSE06": 0.6, "DD-PBE0": 0.6, "HISS": 0.4, "HSE06, relaxed": 0.2}, "range_in_decades": 0.4}, "250 °C": {"prefactor_THz": 0.38, "log10_of_the_rate_per_second": {"r²SCAN": 3.7, "HSE06": 3.8, "DD-PBE0": 3.8, "HISS": 3.6, "HSE06, relaxed": 3.5}, "range_in_decades": 0.3}, "400 °C": {"prefactor_THz": 0.39, "log10_of_the_rate_per_second": {"r²SCAN": 5.5, "HSE06": 5.5, "DD-PBE0": 5.5, "HISS": 5.4, "HSE06, relaxed": 5.3}, "range_in_decades": 0.2}}}]}, {"charge": "0", "start": {"vacant_O_site_in_the_perfect_film": {"its_metals_(and_how_many_O_each_has)": "Nb at 1.89 Å (6 O), In at 2.08 Å (5 O), In at 2.21 Å (6 O)", "Bader_charge_e": -1.21, "electron's_potential_energy_over_the_mean_at_O_eV": -0.1}, "trapped_electrons": {"of_the_highest_filled_level": "In with 3 O has 27% (and gains 0.85 e), Nb with 5 O has 14% (and gains 0.25 e)", "closest_of_those_metals": "In–Nb at 2.88 Å, against 3.79 in the perfect film"}}, "search": "12 relaxations at neighbouring places, 12 NEBs and 17 saddles", "ionising": "It can give electrons to the conduction band. In r²SCAN the lowest such way found has its top 0.41 eV over the start. That is only an upper bound, and has no rate, since the band lies well over its true edge at this k-point. That way is lower than any hop that was found at this charge, so in r²SCAN it would probably ionise first.", "hops": [{"hop": "the vacancy moves", "saddles_on_the_way": 2, "film's_change": {"furthest_move": "O by 1.95 Å", "move_over_0.5_Å": "7 O and 4 In", "bonds_broken": "5 In–O and 1 Nb–O", "bonds_made": "7 In–O and 1 Nb–O"}, "saddle": {"its_unstable_mode_moves_most": "O", "moving_O's_metals": "In at 2.18 Å (6 O), In at 2.23 Å (5 O), In at 2.33 Å (4 O), In at 2.47 Å (5 O)", "atoms_within_3.5_Å_of_the_moving_O_xyz": "O 0.00 0.00 0.00; In -1.57 -1.17 0.96; In 1.18 0.09 -1.89; In 1.94 -0.48 1.20; In -1.89 0.97 -1.26; O -0.22 1.66 -2.28; O -0.50 0.10 2.82; O -2.58 -1.00 -0.91; O -0.63 -2.95 1.27; Nb -1.39 1.73 2.41; O 2.65 1.50 1.50", "imaginary_wavenumber_cm⁻¹": 193}, "end": {"trapped_electrons": {"of_the_highest_filled_level": "In with 3 O has 22% (and gains 0.61 e), In with 4 O has 16% (and gains 0.45 e)", "closest_of_those_metals": "In–In at 2.97 Å, against 3.51 in the perfect film"}, "metals_about_the_emptied_site": "In3"}, "end_over_the_start_eV": {"r²SCAN": -0.88, "HSE06": -1.04, "DD-PBE0": -1.03, "HISS": -1.1, "HSE06, relaxed": -1.06}, "barrier_eV": {"r²SCAN": 0.69, "HSE06": 0.88, "DD-PBE0": 0.93, "HISS": 1.43, "HSE06, relaxed": 0.88}, "barrier's_range_across_methods": {"eV": 0.73, "percent_of_their_mean": 76}, "zero-point_change_eV": -0.04, "rates": {"100 °C": {"prefactor_THz": 64.0, "log10_of_the_rate_per_second": {"DD-PBE0": 1.2, "HISS": -5.5, "HSE06, relaxed": 1.9}, "range_in_decades": 7.3}, "250 °C": {"prefactor_THz": 59.0, "log10_of_the_rate_per_second": {"DD-PBE0": 4.8, "HISS": 0.0, "HSE06, relaxed": 5.3}, "range_in_decades": 5.2}, "400 °C": {"prefactor_THz": 56.0, "log10_of_the_rate_per_second": {"DD-PBE0": 6.8, "HISS": 3.1, "HSE06, relaxed": 7.1}, "range_in_decades": 4.1}}, "notes": ["At the saddle, in r²SCAN and HSE06, the highest filled level lies over the conduction edge or within 0.3 eV of it, so in a larger cell the band may take its electrons.", "At the saddle, the program warns of gap_may_close in relaxed HSE06."]}], "notes": ["The search went on past any minimum in which its electrons stayed on the same two metals, or in the same lone pair of a Sn, Sb or Ge, and counted that as its own site."]}], "note_on_the_runs": "A run of rough relaxations has up to four, with the time of all and the steps of the longest.", "run_times": ["rough r²SCAN relaxations of a search, in our DFT code, 6 runs (159 atoms): 589 to 1,113 s each on 4 vCPUs (AMD EPYC, Intel Xeon).", "rough r²SCAN bands, with their saddles and descents, in our DFT code, 29 runs (159 atoms): 630 to 10,867 s each on 4 vCPUs (AMD EPYC, Intel Xeon).", "r²SCAN saddle search and single point, in our DFT code, 5 runs (159 atoms): 306 to 464 s each on 8 vCPUs (AMD EPYC, Intel Xeon).", "single points in HSE06, DD-PBE0, HISS, with the search for lower states, in our DFT code, 8 runs (159 atoms): 45 to 139 s each on one H100.", "HSE06 saddle search and single point, in our DFT code, 4 runs (159 atoms): 33 to 53 s each on one H100.", "r²SCAN relaxation and single point, in our DFT code, 4 runs (159 atoms): 309 to 741 s each on 8 vCPUs (AMD EPYC, Intel Xeon).", "HSE06 relaxation and single point, in our DFT code, 4 runs (159 atoms): 24 to 35 s each on one H100.", "the whole cell's rough r²SCAN force constants, by finite differences, in our DFT code, 6 runs (159 atoms): 156 to 218 s each on one H100."]}